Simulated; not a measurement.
{"formula": "LaPt4Ga", "space_group": "Cmmm", "property": "Bader charges", "method": {"name": "r²SCAN, with Bader's analysis of the density", "program": "our DFT code", "known_error": "In our tests on over 100 crystals, our DFT code's and VASP's mean charges of an element differed by 0.01 e in the median, and by about 0.3 e at most, in perchlorates, where our DFT code's match a calculation with all the electrons."}, "notes": ["A Bader charge is not an oxidation state: in a salt it's usually smaller, and in an alloy it also counts how the atoms share the space.", "Our own script averages the atoms' charges, and gives any maximum of the density on a bond between two like atoms of a non-metal or metalloid to those atoms.", "Electrons between the atoms, as in an electride, count as an atom's unless the density has a maximum there.", "The values leave out spin–orbit coupling."], "values": {"mean_charges_e": {"La": 1.74, "Pt": -0.62, "Ga": 0.72}, "mean_basin_volumes_Å3": {"La": 20.0, "Pt": 19.6, "Ga": 12.1}}, "structure": {"cell": {"a": 5.619, "b": 8.907, "c": 4.408}, "sites": [["La", "2a", 0, 0, 0], ["Pt", "4f", 0.25, 0.25, 0.5], ["Pt", "4i", 0, 0.3377, 0], ["Ga", "2c", 0.5, 0, 0.5]], "relaxed_in": "r²SCAN", "starting_structure": "a guess, made by putting other elements into another crystal's structure, and relaxing or resizing it with learned potentials"}, "ground_state": {"method": "r²SCAN", "program": "our DFT code", "energy_above_hull_meV_per_atom": 0, "magnetic_order": "none"}, "run_times": {"this_property": ["Our DFT code, r²SCAN single point with Bader charges (6 atoms, 768 k-points): 24 s on 4 vCPUs (AMD EPYC)."]}}